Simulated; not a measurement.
{"what": "One Cl atom of 25 eV hits bare Ru(0001), along the normal, as an ion from a plasma would", "aimed_at": "a point 0.1 Å from the highest Ru atom", "series": "Other records change one of the energy, the projectile, the angle, the aim and the surface.", "method": "Born–Oppenheimer dynamics on r²SCAN forces from plane-wave PAW DFT in VASP, at a cutoff of 400 eV, with the PAW files Ru_sv_GW and Cl_h, the Γ point, Gaussian smearing of 0.2 eV and no dipole correction. Our script moved the atoms by velocity Verlet, with a varying time step. The slab was relaxed in r²SCAN, to forces of 0.02 eV/Å, and starts at rest, with no thermal or zero-point motion. The Cl arrives as a neutral atom with 25 eV far from the surface, and stands for an ion that has been neutralised on its way in. It starts 1.0 Å beyond a bond's length, without spin, which the metal would soon quench, and at the speed that gives the total energy of the spin-polarised atom far away. The atoms at the slab's back are on weak springs, with friction and a mass of at least 16 daltons, so that they take up the shock as a deep solid would. Atoms over 5.3 Å to the side of the first contact have a weaker friction, which takes up what would have spread sideways, unless the projectile has touched them or they're off their sites. Spin-polarised states are tried as atoms come loose, but only for H and for those with two or more unpaired electrons when free, and not always for fast ones, which can be taken out from 1 Å beyond a bond's length. If a trial's state is lower, and the atom or group that gains the moment is loose, that gets the difference back as motion, having been pulled back by too high a state. Otherwise the difference is lost. Whatever comes clear of the slab is taken out of the cell, and its energy is corrected for the rest of its way by calculating it and the slab apart. The run ends 60 fs after the last atom had 1 eV or was on its way out, or at a limit of time or steps. It goes on for up to 510 fs after the hardest collision while a halogen, or a projectile heavier than He, is driven in and most of the energy is potential, since it may then rebound. This one first stopped at 141 fs, and was continued in case a displaced atom had been slow only at its turning point. If a bond has changed, an atom other than H is over 2 Å from its place, or the slab has gained or lost an atom, it's then relaxed with its back held, which is a sudden quench.", "surface": "The slab was cut from the bulk crystal, with 5 atomic layers. The lowest 2 are held at the bulk's places. For this impact it was repeated sideways, to 2.33 times the area. The cell is Ru₁₄₀, over 176 Å², and 8.4 Å thick. Here only 28 atoms count as its back, and the rest are free.", "known_errors": "This is one trajectory, and no yield or mean. The first collision changes smoothly with the aim and the energy, but what leaves and what damage stays can change wholly with a shift of a few tenths of an Å, as a real surface's vibrations would bring. The surface is undamaged, where one under a plasma is soon disordered. The electrons stay in their ground state, so an ion's neutralisation energy and any heating of the electrons are left out. The usual cells' sizes and frictions were tested with the learned potential NEP89 and a ZBL repulsion, on 780 impacts of Ar at 25 to 75 eV on 13 surfaces, against cells of about 800 to 1,500 atoms, which for the amorphous ones were wider but no deeper. The projectile's fate was the same in 97%, and the energy that it kept differed by a mean 0.4% of the impact's. Where either cell lost an atom off its top, both lost as many in about 70%. The counts of broken bonds differed by 28% of their mean. This sort of impact hasn't been checked against measurements.", "doubts": ["Some of these results are doubtful; see the notes after them."], "depths": "Depths count down from the host's top, which is the highest atom of its own elements in the slab at rest, outside any loose molecule, and are negative above that. Bonds are judged by distance.", "first_atoms_near_the_line_of_flight_in_r²SCAN": [{"atom": "Ru", "depth_Å": 0.0, "off_the_line_by_Å": 0.1, "bonded_to": "9 Ru", "its_shortest_bond_Å": 2.57, "Bader_charge_e": -0.06}, {"atom": "Ru", "depth_Å": 2.05, "off_the_line_by_Å": 1.48, "bonded_to": "12 Ru", "its_shortest_bond_Å": 2.57, "Bader_charge_e": 0.07}, {"atom": "Ru", "depth_Å": 2.05, "off_the_line_by_Å": 1.54, "bonded_to": "12 Ru", "its_shortest_bond_Å": 2.57, "Bader_charge_e": 0.07}, {"atom": "Ru", "depth_Å": 2.05, "off_the_line_by_Å": 1.65, "bonded_to": "12 Ru", "its_shortest_bond_Å": 2.57, "Bader_charge_e": 0.07}], "outcome_in_r²SCAN": "The Cl is reflected, and keeps 5.48 eV (21.9% of its energy). Nothing else leaves within 704 fs. No bond is left broken or new.", "the_trajectory_in_r²SCAN": {"fs": 704, "steps": 177, "the_projectile's_greatest_depth_Å": -1.3, "its_closest_approaches_Å": {"Ru": 1.39}, "what_came_clear": [{"what": "Cl", "through": "the top", "clear_after_fs": 44, "kinetic_energy_far_away_eV": 5.48, "degrees_from_the_normal": 18, "turned_by_degrees": 162, "cost_of_the_rest_of_its_way_when_taken_out_eV": 2.02}], "greatest_kinetic_energy_of_one_of_the_slab's_atoms_eV": {"Ru": {"in_the_trajectory": 17.82, "from_a_head-on_collision_of_two_free_atoms": 19.22}}, "where_the_energy_is_at_the_end_eV": {"the_motion_of_all_that_left": 5.48, "the_motion_of_all_that_stayed": 5.01, "potential_energy": 4.06, "taken_up_by_friction": 10.52, "lost_by_the_total's_error": -0.08}, "some_steps": {"columns": ["fs", "the projectile's depth, Å", "its kinetic energy, eV", "its nearest atom, Å", "the slab's kinetic energy, eV", "the potential energy, eV"], "rows": [[0.7, -3.41, 26.77, "Ru 3.41", 0.0, -1.77], [5.9, -2.78, 27.84, "Ru 2.78", 0.0, -2.85], [11.0, -2.15, 28.19, "Ru 2.15", 0.01, -3.23], [16.4, -1.53, 16.41, "Ru 1.54", 0.44, 8.08], [19.6, -1.32, 1.57, "Ru 1.39", 5.16, 18.45], [29.2, -1.7, 8.17, "Ru 2.29", 16.82, 0.04], [38.6, -2.32, 7.82, "Ru 3.29", 9.45, 7.81], [81.4, null, null, null, 6.32, 13.25], [704.0, null, null, null, 5.02, 4.06]]}}, "the_hardest_collision": {"about": "The step with the greatest force on the projectile, before anything had left. Its potential energy counts from the slab at rest and the projectile far away, and is a single point in each method on r²SCAN's structures. ", "fs": 19.6, "depth_Å": -1.32, "nearest_atom": "Ru", "distance_Å": 1.39, "r²SCAN_force_eV_per_Å": 90.6, "the_projectile's_kinetic_energy_eV": 1.57, "potential_energy_eV": {"r²SCAN": 18.45, "r²SCAN+rVV10": 18.23, "PBEsol": 17.69, "RPBE": 19.25}, "the_methods'_spread": "1.56 eV, which is 6% of the impact's energy"}, "starting_structure": {"about": "36 atoms at and beneath the first contact, relaxed in r²SCAN. All places are in Cartesian Å, with x and y from the aim, and z from the host's top. The line of flight crosses x = y = 0 at z = 0.00.", "cell": [[9.343, -10.788, 0.0], [14.014, 2.697, 0.0], [0.0, 0.0, 22.4]], "atoms": ["Ru -0.09 -0.03 0.00", "Ru 2.24 1.31 0.00", "Ru 2.24 -1.38 0.00", "Ru -0.09 2.66 0.00", "Ru -0.09 -2.73 0.00", "Ru -2.43 1.31 0.00", "Ru -2.43 -1.38 0.00", "Ru 4.58 -0.03 0.00", "Ru 2.24 4.01 0.00", "Ru 2.24 -4.08 0.00", "Ru -2.43 4.01 0.00", "Ru -2.43 -4.08 0.00", "Ru -4.77 -0.03 0.00", "Ru 4.58 2.66 0.00", "Ru 4.58 -2.73 0.00", "Ru -0.09 5.36 0.00", "Ru -0.09 -5.43 0.00", "Ru 0.68 1.31 -2.05", "Ru 0.68 -1.38 -2.05", "Ru -1.65 -0.03 -2.05", "Ru 3.02 -0.03 -2.05", "Ru -1.65 2.66 -2.05", "Ru -1.65 -2.73 -2.05", "Ru 3.02 2.66 -2.05", "Ru 0.68 4.01 -2.05", "Ru 3.02 -2.73 -2.05", "Ru 0.68 -4.08 -2.05", "Ru -3.99 1.31 -2.05", "Ru -3.99 -1.38 -2.05", "Ru -0.09 -0.03 -4.20", "Ru 2.24 1.31 -4.20", "Ru 2.24 -1.38 -4.20", "Ru -0.09 2.66 -4.20", "Ru -0.09 -2.73 -4.20", "Ru -2.43 1.31 -4.20", "Ru -2.43 -1.38 -4.20"]}, "notes_on_the_results": {"doubts": ["The run reached its limit of time at 704 fs, so more might yet have happened."]}, "run_times": ["a relaxation in VASP, with no result: 5,925 s on 32 vCPUs (AMD EPYC).", "r²SCAN relaxation in VASP (140 atoms): 9,055 s on 32 vCPUs (Intel Xeon).", "single points of a free atom or molecule in VASP, in several spin states (r²SCAN) (1 atoms): 28 s on 16 vCPUs (AMD EPYC).", "a leg of a r²SCAN trajectory in VASP, 6 runs (141 atoms): 11,345 to 12,523 s each on 32 vCPUs (AMD EPYC, Intel Xeon).", "r²SCAN relaxation in VASP, after an impact (140 atoms): 7,773 s on 32 vCPUs (Intel Xeon).", "single points in VASP (r²SCAN, r²SCAN+rVV10, PBEsol, RPBE), 2 runs (140 to 141 atoms): 1,734 to 3,000 s each on 32 vCPUs (AMD EPYC, Intel Xeon).", "single points of a free atom or molecule in VASP, in several spin states (r²SCAN, r²SCAN+rVV10, PBEsol, RPBE) (1 atoms): 68 s on 16 vCPUs (AMD EPYC).", "r²SCAN single point in VASP, with Bader's charges by critic2 (140 atoms): 2,023 s on 32 vCPUs (AMD EPYC)."]}